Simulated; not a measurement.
{"reaction": "Mo(PhEt)2 + H → Mo(cyclo[C(CH2CH2)CHCHCHCHCH])(PhEt) + H2", "what": "Abstraction in the gas: H takes H from C.", "abbreviations": {"PhEt": "ethylbenzene, C8H10"}, "about": "One reaction of two uncharged molecules in the gas. The first is a precursor for atomic layer or chemical vapour deposition, a fragment of one or the product of its earlier exchanges, and the other a co-reactant, etchant, by-product or radical that it may meet. Such reactions run where doses overlap, and are only analogues of those on a surface. The reaction was listed by rule, so the same pair may react faster in another way, and its molecules may never have been made. Each is taken as a monomer, though some, such as BH3 and many of Al's, dimerise. Formulas show which atoms are joined, and no multiple bonds.", "method": {"program": "PySCF 2.15.1, in Gaussian basis sets with density fitting. Elements beyond Kr have scalar-relativistic core potentials, and lighter ones no relativity.", "search": "The learned potential OrbMol-v2 searched each molecule's shapes, conformers and spins. It sought the path from random guesses with the bonds half made, and by drawing the free molecules together, and followed each saddle down on both sides. Isomers of one complex are taken to interconvert freely.", "structures": "The lowest few forms of each molecule and the lowest path's saddles were relaxed in ωB97X-D3(BJ), in def2-TZVP with def2-SVP on C and H. So were that path's intermediates, and the reactants' complex and the deepest one where the potential binds them by over 34 kJ/mol, in one whole spin. That functional also gave the harmonic vibrations (by finite differences), the dipoles, the Mayer bond orders and the Hirshfeld charges, whose free atoms are spherical, spin-restricted Hartree–Fock ones.", "energies": "Single points on those structures in def2-TZVPD, with no counterpoise correction. ωB97M-V is the main method, and each molecule has the spin that is lowest in it. Open shells are unrestricted, and so is a singlet saddle, pair's complex or molecule with a partly filled d shell, where ωB97X-D3(BJ) finds that lower. Those states were tested for stability only in that functional, from which the others start. The d⁰ molecules of Cr, Ru and Os were tested too, unless a doubt says otherwise, but are taken as open shells only where all four functionals prefer that by 8 kJ/mol or more, since exact exchange favours it. Other singlet molecules are restricted and untested. r²SCAN has no exact exchange, and usually puts barriers too low. Spin–orbit coupling is left out, but for the levels of free O, OH and halogen atoms, which are from separate first-order PBE0 runs in our DFT code.", "thermal_terms": "Ideal gases at 1 bar, of rigid rotors with unscaled harmonic vibrations, each in one conformer. The entropy of modes under about 100 cm⁻¹ is damped by Grimme's formula. All the methods share these terms.", "rates": "Transition-state theory from the free reactants over each saddle, with Eckart's tunnelling. That is in series with their meeting, as hard spheres 5 Å across, and with the products' parting, by detailed balance with such a meeting (or for a single product, with its falling apart at kT/h). They're forward rates, in the limit of high pressure, with any complex in a steady state. An error of 10 kJ/mol changes one eightfold at 300 °C. The shared entropies' error can be tenfold too, and isn't in the spread."}, "known_errors": ["Against measurements on small molecules, ωB97M-V missed three of our five marks. Its reaction enthalpies are off by 7 kJ/mol on average (8%) in 27 cases with no transition metal, which passed, and by 20 (24%) in 14 with one, which missed. Its 16 rates of abstraction are off threefold on average, which passed. Its 12 other rates are off twentyfold, and their changes between like cases by 106%, which missed. The worst are its only two of transition metals: Ti(NMe2)4 with NH3 is ten million times too slow, for no known reason, and Fe(CO)4 with H2, which changes spin, 20,000 times too fast. Its 20 activation energies are off by 7 kJ/mol (42%), which missed. In that order CCSD(T), which lacks that Ti case, is off by 6%, 16%, elevenfold, eightfold and 21%. Four more cases have no calculated rate. Nearly all the rates are of silanes and germanes, and none is of Mo, W, Ru, Rh or Ir, nor of an exchange between centres, a silylation, an addition to an oxo or a transfer of O.", "In 47 random cases with a rate, most of them small, a separate search from other random starts gave one over ten times higher in 1 (2%), by 300,000 times, and over ten times lower in 2.", "DFT refines only the potential's lowest saddle for a stage, unless that fails. "], "molecules": {"Mo(PhEt)2": {"spin": "singlet", "reacting_bonds": ["C–H 1.10 Å, order 0.97"], "charges_e": ["Mo +0.24", "C -0.12"], "dipole_D": 0.42, "symmetry_number": 2}, "H": {"spin": "doublet", "dipole_D": 0.0, "symmetry_number": 1}, "Mo(cyclo[C(CH2CH2)CHCHCHCHCH])(PhEt)": {"spin": "doublet", "charges_e": ["Mo +0.24"], "dipole_D": 0.43, "symmetry_number": 1}, "H2": {"spin": "singlet", "reacting_bonds": ["H–H 0.76 Å, order 1.00"], "dipole_D": 0.0, "symmetry_number": 2}}, "reaction_enthalpy_at_298_K_kJ_mol": {"ωB97M-V": -7.6, "PW6B95-D3(BJ)": -12.3, "PBE0-D3(BJ)": -5.9, "r²SCAN-D4": -25.8, "range": "19.9 kJ/mol, 154% of their mean size", "signs": "agree"}, "of_which_zero_point_kJ_mol": -12.7, "reaction_entropy_at_298_K_J_mol_K": 30.7, "ωB97M-V_reaction_free_energy_at_1_bar_kJ_mol": {"100 °C": -19.4, "200 °C": -23.2, "300 °C": -27.2, "400 °C": -31.3}, "paths": [{"whole_spin": "doublet", "tries": 224, "path": "The lowest found. A lower one may exist.", "stages": [{"saddle_between": "the reactants' complex and the products' complex, by descents on the potential, whose saddle is like this one", "imaginary_mode_cm-1": "1348i", "enthalpy_over_the_free_reactants_at_298_K_kJ_mol": {"ωB97M-V": 43.1, "PW6B95-D3(BJ)": 33.3, "PBE0-D3(BJ)": 31.2, "r²SCAN-D4": 14.2, "range": "28.9 kJ/mol, 95% of their mean size", "signs": "agree"}, "of_which_zero_point_kJ_mol": -5.7, "entropy_at_298_K_J_mol_K": -90.7, "parting": ["C–H 1.38 Å, order 0.45"], "forming": ["H–H 0.93 Å, order 0.54"], "charge_on_the_first_reactants_atoms_e": 0.03, "spin_on_them": 0.62, "structure_Å": "Mo 0.00 0.00 0.00; C -3.42 -0.40 1.80; H -3.52 -0.33 0.71; H -4.39 -0.49 2.31; H -2.92 -1.68 1.97; C -2.43 0.54 2.45; H -2.00 0.06 3.35; H -2.97 1.43 2.83; C -1.30 1.02 1.57; C 0.04 0.99 2.03; H 0.27 0.53 3.00; C 1.10 1.52 1.25; H 2.13 1.47 1.61; C 0.82 2.10 -0.02; H 1.63 2.50 -0.63; C -0.51 2.14 -0.50; H -0.73 2.56 -1.48; C -1.57 1.60 0.29; H -2.59 1.63 -0.09; C 1.31 -1.09 -4.43; H 0.48 -1.78 -4.64; H 2.18 -1.70 -4.15; H 1.55 -0.56 -5.36; C 0.94 -0.12 -3.31; H 0.08 0.50 -3.61; H 1.77 0.58 -3.12; C 0.60 -0.83 -2.02; C 1.62 -1.14 -1.07; H 2.64 -0.82 -1.26; C 1.31 -1.84 0.13; H 2.10 -2.05 0.86; C -0.02 -2.24 0.39; H -0.27 -2.76 1.32; C -1.05 -1.94 -0.54; H -2.08 -2.24 -0.34; C -0.73 -1.24 -1.74; H -1.53 -1.00 -2.45; H -2.60 -2.53 2.17"}], "lowest_complexes_found": [{"what": "the reactants' complex", "enthalpy_over_the_free_reactants_at_298_K_kJ_mol": {"ωB97M-V": 0.5, "PW6B95-D3(BJ)": -1.9, "PBE0-D3(BJ)": -1.7, "r²SCAN-D4": -6.5, "range": "7.0 kJ/mol, of values near zero", "signs": "too near zero to tell"}, "entropy_at_298_K_J_mol_K": -61.2, "parting": ["C–H 1.10 Å, order 0.97"], "forming": ["H–H 5.99 Å, order 0.00"], "charge_on_the_first_reactants_atoms_e": -0.02, "spin_on_them": 0.04}]}], "rates": {"°C": [100, 200, 300, 400], "log10_rate_constant_cm3_per_molecule_and_s": {"ωB97M-V": [-16.6, -15.4, -14.5, -13.8], "PW6B95-D3(BJ)": [-15.2, -14.3, -13.6, -13.1], "PBE0-D3(BJ)": [-15.0, -14.0, -13.4, -12.9], "r²SCAN-D4": [-12.6, -12.2, -11.9, -11.6], "range": [4.0, 3.2, 2.6, 2.2]}, "ωB97M-V_log10_chance_per_collision": [-7.9, -6.8, -5.9, -5.3], "ωB97M-V_limited_at_300_°C_by": "a saddle", "ωB97M-V_tunnelling_factor_at_the_highest_saddle": [3.7, 2.2, 1.7, 1.5]}, "run_times": ["search over shapes, conformers and spins, with the learned potential OrbMol-v2, 2 runs (36 to 37 atoms): 418 to 641 s each on 16 vCPUs (AMD EPYC).", "ωB97X-D3(BJ) relaxations and vibrations, and single points in four functionals, in PySCF, 2 runs (36 to 37 atoms): 12,608 to 27,977 s each on 16 vCPUs (AMD EPYC).", "ωB97X-D3(BJ) relaxations and vibrations, and single points in four functionals, in PySCF, 2 runs (1 to 2 atoms): 3 to 8 s each on 4 vCPUs (AMD EPYC).", "search over shapes, conformers and spins, with the learned potential OrbMol-v2 (2 atoms): 12 s on 4 vCPUs (Intel Xeon).", "search for a reaction's path, with the learned potential OrbMol-v2, 2 runs (38 atoms): 1,551 to 1,723 s each on 16 vCPUs (Intel Xeon).", "ωB97X-D3(BJ) saddle search and vibrations, and single points in four functionals, in PySCF (38 atoms): 14,675 s on 16 vCPUs (AMD EPYC).", "ωB97X-D3(BJ) relaxation of a complex, its vibrations, and single points in four functionals, in PySCF (38 atoms): 16,601 s on 16 vCPUs (AMD EPYC)."]}